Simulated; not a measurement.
{"formula": "V12Rh3Si", "space_group": "Pmmm", "property": "orbital make-up of the electronic states", "method": {"name": "r²SCAN, with Löwdin's projections of the states", "program": "our DFT code", "known_error": "In our tests on 61 crystals, our DFT code and VASP agreed within 0.05 eV on a centre and 1 point on a share nine times in ten, but another choice of orbitals often changes a share by 10 to 60% of itself, and typically moves a centre by 0.1 eV, or by 0.3 for an early metal's d and 0.7 for a metal's p."}, "notes": ["Our DFT code projects the states on free atoms' orbitals, made orthogonal by Löwdin's method, and our own script averages over energy, so counts and shares are approximate.", "A shell's centre is the mean energy of the middle 80% of its filled states, over all its element's atoms, and its marks are the means around their 10% and 90% points. Its count includes its share of the bonds, so a formally empty shell has one too.", "Energies are from the Fermi level, and states are counted down to −12 eV, or −17 for V 3d and Si 3p. A shell may have gaps between its marks, so its centre is a mean and needn't be a level. Weight in a distant band can pull a mark far out, and the centre too.", "Densities of states are of both spins, and are converged to about 5%, except beside narrow peaks and in dips. Those at the Fermi level are averaged over about 0.1 eV, so beside a steep edge they take in its tail.", "The rest of the states lies in shells that aren't named, such as most elements' outer s, or in no orbital, as between the atoms. Most metals' empty p shells aren't projected on, so their neighbours' counts and shares take in part of that weight."], "structure": {"cell": {"a": 4.717, "b": 4.732, "c": 9.475}, "sites": [["V", "2i", 0.2509, 0, 0], ["V", "2j", 0.252, 0, 0.5], ["V", "2r", 0, 0.5, 0.1212], ["V", "2r", 0, 0.5, 0.3719], ["V", "4v", 0.5, 0.2503, 0.2553], ["Rh", "1f", 0.5, 0.5, 0], ["Rh", "2q", 0, 0, 0.2475], ["Si", "1h", 0.5, 0.5, 0.5]], "relaxed_in": "r²SCAN", "starting_structure": "a guess, made by putting other elements into another crystal's structure, and relaxing or resizing it with learned potentials"}, "values": {"filled_shells": {"V 3d": {"electrons_per_atom": 4.0, "centre_eV": -1.82, "lower_mark_eV": -4.2, "upper_mark_eV": -0.5}, "Rh 4d": {"electrons_per_atom": 8.2, "centre_eV": -3.78, "lower_mark_eV": -4.7, "upper_mark_eV": -1.9}, "Si 3p": {"electrons_per_atom": 3.2, "centre_eV": -3.87, "lower_mark_eV": -5.5, "upper_mark_eV": -1.9}}, "states_at_the_fermi_level_per_eV_per_atom": 0.72, "mean_states_per_eV_per_atom_in_ranges_from_the_fermi_level": {"−1.5 to 0 eV": 1.17, "−0.3 to 0 eV": 0.63, "0 to 0.3 eV": 0.98, "0 to 1.5 eV": 1.0}, "shares_at_the_fermi_level_percent": {"V 3d": 81, "Rh 4d": 7, "Si 3p": 1, "the rest": 11}, "states_at_the_fermi_level_per_eV_per_atom_of_its_element": {"V 3d": 0.78, "Rh 4d": 0.26, "Si 3p": 0.11}}, "ground_state": {"method": "r²SCAN", "program": "our DFT code", "energy_above_hull_meV_per_atom": 2, "magnetic_order": "none"}, "notes_on_the_results": {"notes": ["Within 1.5 eV of the Fermi level the density of states, per eV and atom and averaged over about 0.1 eV, is highest (1.72) at the lower end of that range. Within 1.5 eV of the Fermi level it is lowest (0.61) at −0.15 eV."]}, "run_times": {"this_property": ["Our DFT code, r²SCAN single point with density of states (16 atoms, 256 k-points, 1,372-point k-mesh for the density of states): 1.9 min on 16 vCPUs (AMD EPYC)."]}}